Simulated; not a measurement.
{"material": "Im-3m Fe(100) on P-4m2 InGaSb₂(001) [zincblende (100)]", "family": "metals on semiconductors and insulators", "design": {"substrate": "InGaSb2", "film": "Fe", "fit": 1}, "method": "One abrupt interface between two stoichiometric slabs in vacuum, at 0 K, with the film strained to the substrate. Indices are on the axes of each space group's standard setting. Each crystal was relaxed beforehand in r²SCAN+rVV10 in VASP. The learned potential PET-MAD ranked its faces and endings, and with D3 chose the arrangement, and but for magnetic metals and some other magnets set the film's thinning and inner displacements and each slab's far face, which DFT holds as they are. r²SCAN+rVV10 in our DFT code (PAW, 480 eV, dipole correction) relaxed up to 6 Å on each side of the interface, and the same atoms of each slab alone, for up to three pairs of endings. The values are those of the pair with the highest work of separation less the cost of its two cuts, which is the potential's less what the bare slabs gain in DFT. Band edges are those of the unstrained bulk crystals in HSE06, plus any spin–orbit shift from r²SCAN in VASP, lined up by the atoms' potentials in each slab's middle, and followed to the interface along any field there.", "check_against_measurements": {"summary": "The barriers were compared with published measurements on 249 pairs, whatever face was measured and with a pair's two barriers related by its measured gap, and were 0.45 eV off for electrons and 0.53 for holes (root mean square), with the largest misses on wide gaps. Their differences between two substrates under one metal beat predicting none, though for electrons only narrowly without the gaps of over 5 eV, but those between two metals on one substrate didn't: they were 0.44 eV off against 0.38, though 70% of those measured at 0.2 eV or more had the right sign. The works were compared with those of 62 pairs, mostly from liquid drops on ceramics or glass and then raised by 28% (the median by which the solid metals' calculated surface energies exceed their liquids' measured surface tensions), and were 0.76 J/m² too high on average, most of all on nitrides, SiC and diamond, and their differences were worse than predicting none (1.04 against 0.54 J/m²). The dipole is unchecked. Where two metals' barriers were calculated to differ by 0.65 eV or more, the measured difference was typically a third of that, so a ranking of metals is the calculation's, and may not hold in real contacts. The 25 electron barriers that were calculated at 0.6 eV or less, with 1.5 eV or more for holes, were 0.5 eV too low on average. About a fifth of the library was added after this comparison: most of its magnets, ordered alloys and semimetals, every crystal of over 24 atoms, and those with Pr, Nd or a noble gas. Eleven electron barriers with those metals, seven of them Cr's, were then 0.77 eV off, or 0.43 without Cr on BN, which was 2.2 eV too low. Three more were stopped unfinished.", "properties": {"electron barrier": {"bar": "missed, with an error in a change of substrate of 0.63 eV, against a bar of 0.40 and 1.31 for predicting no change", "least_change_taken_as_resolved": "0.65 eV"}, "hole barrier": {"bar": "missed, with an error in a change of substrate of 0.80 eV, against a bar of 0.40 and 1.71 for predicting no change", "least_change_taken_as_resolved": "0.8 eV"}}, "failed": {"a barrier's change between two metals on one substrate": "an error of 0.44 eV, against a bar of 0.40 and 0.38 for predicting no change", "work of separation": "an error in a change of 1.04 J/m², against a bar of 0.45 and 0.54 for predicting no change"}}, "warnings": ["Under this face, InGaSb₂'s ordered cell has planes with unlike shares of In and Ga, where a random alloy's are alike. So its bare levels and the values belong to this ordering and ending, and needn't be the alloy's.", "InGaSb₂ is a small ordered cell, which stands for a crystal whose mixed atoms are usually disordered. Its gap and band edges may differ from a random one's by a few tenths of an eV.", "Nothing tests how far the two crystals would react in time, or whether this interface could be grown. Other faces, endings or oxygen contents can give very different values."], "caution": "Some of these results are doubtful; see the notes after them.", "substrate": {"formula": "InGaSb2", "space_group": "P-4m2", "lattice_lengths_A": [4.445, 4.445, 6.388], "face": "(001)", "cells_in_the_ending": 2, "outer_planes_before_relaxing": "Ga, Sb₂ at 1.5 Å", "on_the_relaxed_bare_face": "each element's outermost atom lies at a depth of 0.0 Å for Sb, 0.0 Å for Ga and 1.8 Å for In", "hse06_gap_eV": 0.11, "r2scan_rvv10_gap_without_spin_orbit_coupling_eV": 0.06, "spin_orbit_coupling_included": true, "bare_ionisation_energy_eV": 4.37, "bare_electron_affinity_eV": 4.26}, "film": {"formula": "Fe", "space_group": "Im-3m", "lattice_lengths_A": [2.855, 2.855, 2.855], "face": "(100)", "cells_in_the_ending": 1, "outer_planes_before_relaxing": "Fe, Fe at 1.4 Å, Fe at 2.9 Å", "note": "The lattice lengths are the unstrained crystal's, and the bare levels the strained film's.", "bare_work_function_eV": 3.85}, "fit": "5 cells of Fe(100) on 2 of InGaSb₂(001), with [012] along [110], in 39.5 Å² and 77 atoms; the film is strained by −1.5% and −1.5% in the plane and +1.7% along its normal", "values": {"electron_barrier_eV": 0.18, "hole_barrier_eV": -0.07, "work_of_separation_J_per_m2": 1.99, "shortest_distance_across_A": 2.48, "interface_dipole_eV": -0.58}, "standard_errors": {"work_of_separation_J_per_m2": 0.01, "electron_barrier_eV": 0.21, "hole_barrier_eV": 0.21, "interface_dipole_eV": 0.28, "shortest_distance_across_A": 0.02}, "definitions": {"electron_barrier_eV": "The substrate's conduction edge less the Fermi level.", "hole_barrier_eV": "The Fermi level less the substrate's valence edge.", "work_of_separation_J_per_m2": "The energy to part the interface into two relaxed slabs, with the film still strained.", "shortest_distance_across_A": "The shortest distance between an atom of the substrate and one of the film.", "interface_dipole_eV": "How far joining raises the film's levels against the substrate's, from where a common vacuum level puts them.", "standard_errors": "Rough allowances for tied endings, a field in a slab, charge in r²SCAN's bands or a semimetal's gap on the k-mesh. They aren't statistical, and leave out the method's own error."}, "search": ["the learned potential PET-MAD, with D3's dispersion, relaxed 32 placings of 2 pairs of endings, and has a work of separation of 3.30 J/m² for this one", "InGaSb₂(001) is made neutral by a partly filled outer plane, and ends, before relaxing and in 2 cells of its face, in Ga, Sb₂ at 1.5 Å", "InGaSb₂'s indices are on its ordered cell's axes, and its (001) is the (100) face of its parent zincblende", "the potential has no spin, and was given Cr in place of Fe", "in the search, ferromagnetic Fe kept its bulk's structure throughout"], "other_endings": ["in the same DFT with InGaSb₂ ending in In, Sb₂ at 1.7 Å, which ranks 0.02 J/m² behind: electron barrier 0.03 eV, hole barrier 0.08 eV, dipole −0.18 eV and work of separation 2.01 J/m², with a bare ionisation energy of 4.11 eV for InGaSb₂ and Fe–Ga nearest across (its joined cell's furthest atom, of Ga, moved 2.23 Å; less sure, for charge in r²SCAN's own bands, a rearranged joined cell and a rearranged bare slab)", "another pair of endings ties with the first, in this ranking or in the potential's alone, so its values could have come first"], "bonding": "shortest distance across 2.48 Å (Fe–Ga, the film's atom first); contacts within 1.17 times their covalent radii and 0.7 Å of both atoms' shortest: Fe–Ga 12.7 per nm² at 2.48–2.90 Å, Fe–Sb 20.2 per nm² at 2.58–2.89 Å, Fe–In 7.6 per nm² at 2.68–2.92 Å", "structure": {"cell_A": [[4.445, 4.445, 0.0], [-4.445, 4.445, 0.0], [0.0, 0.0, 50.4]], "symbols": "Ga Sb Sb In In Sb Sb Ga Ga Sb Sb In In Sb Sb Ga Ga Sb Sb In In Sb Sb Ga Ga Sb Sb In In Sb Sb Ga Fe Fe Fe Fe Fe Fe Fe Fe Fe Fe Fe Fe Fe Fe Fe Fe Fe Fe Fe Fe Fe Fe Fe Fe Fe Fe Fe Fe Fe Fe Fe Fe Fe Fe Fe Fe Fe Fe Fe Fe Fe Fe Fe Fe Fe", "substrate_atoms": 32, "positions_from_the_learned_potential_A": [[2.22, 2.22, 7.31], [2.22, 4.73, 7.32], [-2.22, 4.17, 7.31], [0.0, 0.0, 9.1], [-0.0, 4.45, 9.1], [-0.0, 6.67, 10.83], [0.01, 2.23, 10.83], [2.22, 2.22, 12.3], [-2.22, 2.22, 12.3], [2.22, 4.44, 13.79], [-2.22, 4.44, 13.79], [0.0, 0.0, 15.5], [0.0, 4.44, 15.5], [0.0, 6.67, 17.2], [0.0, 2.22, 17.2], [2.22, 2.22, 18.69], [-2.22, 2.22, 18.69], [2.22, 4.44, 20.18], [-2.22, 4.44, 20.18], [0.0, 0.0, 21.88], [0.0, 4.44, 21.88], [0.0, 6.67, 23.59], [0.0, 2.22, 23.59], [2.22, 2.22, 25.08], [-2.22, 2.22, 25.08], [1.73, 4.44, 26.51], [-2.03, 4.46, 26.61], [-0.19, 8.47, 27.61], [-1.4, 4.48, 29.43], [1.35, 3.13, 29.61], [2.48, 6.01, 29.63], [-0.24, 7.01, 29.85], [-0.3, 2.48, 43.09], [0.58, 0.7, 41.64], [-0.3, 2.48, 40.19], [0.58, 0.7, 38.74], [-0.3, 2.48, 37.29], [0.58, 0.7, 35.84], [-0.3, 2.48, 34.38], [0.58, 0.7, 32.93], [-0.3, 2.48, 31.48], [-2.08, 6.04, 43.09], [-1.19, 4.26, 41.64], [-2.08, 6.04, 40.19], [-1.19, 4.26, 38.74], [-2.08, 6.04, 37.29], [-1.19, 4.26, 35.84], [-2.08, 6.04, 34.38], [-1.19, 4.26, 32.93], [-2.08, 6.04, 31.48], [3.25, 4.26, 43.09], [-0.3, 6.93, 41.64], [3.25, 4.26, 40.19], [-0.3, 6.93, 38.74], [3.25, 4.26, 37.29], [-0.3, 6.93, 35.84], [3.25, 4.26, 34.38], [-0.3, 6.93, 32.93], [3.25, 4.26, 31.48], [-2.97, 3.37, 43.09], [2.36, 6.04, 41.64], [-2.97, 3.37, 40.19], [2.36, 6.04, 38.74], [-2.97, 3.37, 37.29], [2.36, 6.04, 35.84], [-2.97, 3.37, 34.38], [2.36, 6.04, 32.93], [-2.97, 3.37, 31.48], [0.58, 5.15, 43.09], [1.47, 3.37, 41.64], [0.58, 5.15, 40.19], [1.47, 3.37, 38.74], [0.58, 5.15, 37.29], [1.47, 3.37, 35.84], [0.58, 5.15, 34.38], [1.47, 3.37, 32.93], [0.58, 5.15, 31.48]], "relaxed_positions_A": [[2.22, 2.22, 7.31], [2.22, 4.73, 7.32], [-2.22, 4.17, 7.31], [0.0, 0.0, 9.1], [0.0, 4.45, 9.1], [-0.0, 6.67, 10.83], [0.01, 2.23, 10.83], [2.22, 2.22, 12.3], [-2.22, 2.22, 12.3], [2.22, 4.44, 13.79], [-2.22, 4.44, 13.79], [0.0, 0.0, 15.5], [0.0, 4.44, 15.5], [0.0, 6.67, 17.2], [0.0, 2.22, 17.2], [2.22, 2.22, 18.69], [-2.22, 2.22, 18.69], [2.22, 4.44, 20.18], [-2.22, 4.44, 20.18], [0.0, 0.0, 21.88], [0.0, 4.44, 21.88], [0.0, 6.67, 23.59], [0.0, 2.22, 23.59], [2.22, 2.22, 25.08], [-2.22, 2.22, 25.08], [1.71, 4.44, 26.51], [-2.15, 4.46, 26.6], [-0.26, 8.44, 27.71], [-1.4, 4.62, 29.35], [1.32, 3.19, 29.75], [2.44, 6.14, 29.66], [-0.22, 7.08, 30.01], [-0.32, 2.53, 43.14], [0.57, 0.76, 41.69], [-0.32, 2.53, 40.24], [0.57, 0.76, 38.79], [-0.32, 2.53, 37.33], [0.58, 0.75, 35.89], [-0.32, 2.53, 34.43], [0.57, 0.74, 33.0], [-0.35, 2.47, 31.57], [-2.09, 6.09, 43.14], [-1.2, 4.31, 41.69], [-2.09, 6.09, 40.24], [-1.2, 4.31, 38.79], [-2.09, 6.09, 37.33], [-1.2, 4.32, 35.89], [-2.08, 6.11, 34.42], [-1.19, 4.33, 33.0], [-2.15, 5.98, 31.52], [3.24, 4.31, 43.14], [-0.32, 6.98, 41.69], [3.24, 4.31, 40.24], [-0.32, 6.98, 38.79], [3.24, 4.31, 37.33], [-0.31, 6.98, 35.88], [3.23, 4.29, 34.42], [-0.3, 6.98, 32.91], [3.28, 4.4, 31.49], [-2.98, 3.42, 43.14], [2.35, 6.09, 41.69], [-2.98, 3.42, 40.24], [2.35, 6.09, 38.79], [-2.98, 3.42, 37.33], [2.35, 6.09, 35.88], [-2.98, 3.41, 34.43], [2.34, 6.09, 32.96], [-2.87, 3.58, 31.5], [0.57, 5.2, 43.14], [1.46, 3.42, 41.69], [0.57, 5.2, 40.24], [1.46, 3.42, 38.79], [0.57, 5.2, 37.33], [1.46, 3.42, 35.88], [0.58, 5.21, 34.42], [1.44, 3.43, 32.95], [0.55, 5.15, 31.46]], "largest_force_eV_per_A": 0.063}, "notes_on_the_results": {"known_limit": "Against measurements of liquid metals on crystals with a gap, this method's works of separation did worse than predicting no change. They are those of ideal, clean faces, and can be many times the measured ones, above all on diamond, SiC and nitrides. ", "warnings": ["InGaSb₂'s bare levels, and so the dipole, are those of its partly filled plane, and may be far from a real surface's. So may the line-up, where the crystals hardly bond.", "r²SCAN inverts InGaSb₂'s bands, at least with spin–orbit coupling, so its shifts are those of its p and s levels at Γ, which were told apart once beforehand. Its edges are less sure for that.", "The Fermi level has reached r²SCAN's own conduction band, whose carriers hold it back, so the barriers are less sure. The edges are read just behind the relaxed atoms.", "A negative barrier's size isn't reliable, since the edges were corrected after the charge had settled, and the k-mesh misses the band's extremum. It means that there is little or no barrier, and that the other is about the gap.", "The joined cell has rearranged, moving an atom of Sb in InGaSb₂ by 3.3 Å, and another search could end elsewhere.", "Alone, the slab of InGaSb₂ has rearranged, moving an atom of Ga by 1.4 Å. Its bare levels are that slab's, and the work is measured against it."]}, "run_times": ["structure search with the learned potential PET-MAD and D3 (77 atoms): 144 s on 16 vCPUs (Intel Xeon).", "r²SCAN+rVV10 potentials and edges of a bulk crystal in our DFT code (4 atoms): 4 s on 16 vCPUs (AMD EPYC).", "HSE06 band edges of a bulk crystal in our DFT code (4 atoms): 6 s on 16 vCPUs (AMD EPYC).", "r²SCAN+rVV10 relaxation of a slab in our DFT code, 5 runs (32 to 77 atoms): 43 to 1,698 s each on 16 vCPUs (AMD EPYC, Intel Xeon).", "r²SCAN+rVV10 single point of a slab in our DFT code, 2 runs (77 atoms): 248 to 293 s each on 60 vCPUs (AMD EPYC).", "r²SCAN+rVV10 single point of a slab in our DFT code, 3 runs (32 to 45 atoms): 37 to 132 s each on 16 vCPUs (AMD EPYC)."]}